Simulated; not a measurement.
{"material": "I4₁/amd Sn(100) on P-4m2 AlInP₂(100) [zincblende (110)]", "family": "metals on semiconductors and insulators", "design": {"substrate": "AlInP2", "film": "Sn", "fit": 1}, "method": "One abrupt interface between two stoichiometric slabs in vacuum, at 0 K, with the film strained to the substrate. Indices are on the axes of each space group's standard setting. Each crystal was relaxed beforehand in r²SCAN+rVV10 in VASP. The learned potential PET-MAD ranked its faces and endings, and with D3 chose the arrangement, and but for magnetic metals and some other magnets set the film's thinning and inner displacements and each slab's far face, which DFT holds as they are. r²SCAN+rVV10 in our DFT code (PAW, 480 eV, dipole correction) relaxed up to 6 Å on each side of the interface, and the same atoms of each slab alone, for up to three pairs of endings. The values are those of the pair with the highest work of separation less the cost of its two cuts, which is the potential's less what the bare slabs gain in DFT. Band edges are those of the unstrained bulk crystals in HSE06, plus any spin–orbit shift from r²SCAN in VASP, lined up by the atoms' potentials in each slab's middle, and followed to the interface along any field there.", "check_against_measurements": {"summary": "The barriers were compared with published measurements on 249 pairs, whatever face was measured and with a pair's two barriers related by its measured gap, and were 0.45 eV off for electrons and 0.53 for holes (root mean square), with the largest misses on wide gaps. Their differences between two substrates under one metal beat predicting none, though for electrons only narrowly without the gaps of over 5 eV, but those between two metals on one substrate didn't: they were 0.44 eV off against 0.38, though 70% of those measured at 0.2 eV or more had the right sign. The works were compared with those of 62 pairs, mostly from liquid drops on ceramics or glass and then raised by 28% (the median by which the solid metals' calculated surface energies exceed their liquids' measured surface tensions), and were 0.76 J/m² too high on average, most of all on nitrides, SiC and diamond, and their differences were worse than predicting none (1.04 against 0.54 J/m²). The dipole is unchecked. Where two metals' barriers were calculated to differ by 0.65 eV or more, the measured difference was typically a third of that, so a ranking of metals is the calculation's, and may not hold in real contacts. The 25 electron barriers that were calculated at 0.6 eV or less, with 1.5 eV or more for holes, were 0.5 eV too low on average. About a fifth of the library was added after this comparison: most of its magnets, ordered alloys and semimetals, every crystal of over 24 atoms, and those with Pr, Nd or a noble gas. Eleven electron barriers with those metals, seven of them Cr's, were then 0.77 eV off, or 0.43 without Cr on BN, which was 2.2 eV too low. Three more were stopped unfinished.", "properties": {"electron barrier": {"bar": "missed, with an error in a change of substrate of 0.63 eV, against a bar of 0.40 and 1.31 for predicting no change", "least_change_taken_as_resolved": "0.65 eV"}, "hole barrier": {"bar": "missed, with an error in a change of substrate of 0.80 eV, against a bar of 0.40 and 1.71 for predicting no change", "least_change_taken_as_resolved": "0.8 eV"}}, "failed": {"a barrier's change between two metals on one substrate": "an error of 0.44 eV, against a bar of 0.40 and 0.38 for predicting no change", "work of separation": "an error in a change of 1.04 J/m², against a bar of 0.45 and 0.54 for predicting no change"}}, "known_limit": "Against measurements of liquid metals on crystals with a gap, this method's works of separation did worse than predicting no change. They are those of ideal, clean faces, and can be many times the measured ones, above all on diamond, SiC and nitrides.", "warnings": ["Under this face, AlInP₂'s ordered cell has planes with unlike shares of In and Al, where a random alloy's are alike. So its bare levels and the values belong to this ordering and ending, and needn't be the alloy's.", "AlInP₂ is a small ordered cell, which stands for a crystal whose mixed atoms are usually disordered. Its gap and band edges may differ from a random one's by a few tenths of an eV.", "Nothing tests how far the two crystals would react in time, or whether this interface could be grown. Other faces, endings or oxygen contents can give very different values."], "caution": "Some of these results are doubtful; see the notes after them.", "substrate": {"formula": "AlInP2", "space_group": "P-4m2", "lattice_lengths_A": [4.0, 4.0, 5.688], "face": "(100)", "cells_in_the_ending": 1, "outer_planes_before_relaxing": "AlP, InP at 2.0 Å", "on_the_relaxed_bare_face": "each element's outermost atom lies at a depth of 0.0 Å for P, 0.7 Å for Al and 2.1 Å for In", "hse06_gap_eV": 2.19, "r2scan_rvv10_gap_without_spin_orbit_coupling_eV": 1.84, "spin_orbit_coupling_included": true, "bare_ionisation_energy_eV": 5.95, "bare_electron_affinity_eV": 3.76}, "film": {"formula": "Sn", "space_group": "I4_1/amd", "lattice_lengths_A": [5.836, 5.836, 3.185], "face": "(100)", "cells_in_the_ending": 1, "outer_planes_before_relaxing": "Sn₂, Sn₂ at 2.9 Å", "note": "The lattice lengths are the unstrained crystal's, and the bare levels the strained film's.", "bare_work_function_eV": 4.17}, "fit": "5 cells of Sn(100) on 4 of AlInP₂(100), with [010] along [001], in 91.0 Å² and 120 atoms; the film is strained by +0.4% and −2.5% in the plane and +1.0% along its normal", "values": {"electron_barrier_eV": 1.04, "hole_barrier_eV": 1.15, "work_of_separation_J_per_m2": 0.81, "shortest_distance_across_A": 2.64, "interface_dipole_eV": -0.62}, "standard_errors": {"work_of_separation_J_per_m2": 0.01, "electron_barrier_eV": 0.02, "hole_barrier_eV": 0.02, "interface_dipole_eV": 0.06, "shortest_distance_across_A": 0.02}, "definitions": {"electron_barrier_eV": "The substrate's conduction edge less the Fermi level.", "hole_barrier_eV": "The Fermi level less the substrate's valence edge.", "work_of_separation_J_per_m2": "The energy to part the interface into two relaxed slabs, with the film still strained.", "shortest_distance_across_A": "The shortest distance between an atom of the substrate and one of the film.", "interface_dipole_eV": "How far joining raises the film's levels against the substrate's, from where a common vacuum level puts them.", "standard_errors": "Rough allowances for tied endings, a field in a slab, charge in r²SCAN's bands or a semimetal's gap on the k-mesh. They aren't statistical, and leave out the method's own error."}, "search": ["the learned potential PET-MAD, with D3's dispersion, relaxed 32 placings of 2 pairs of endings, and has a work of separation of 0.88 J/m² for this one", "AlInP₂ ends, before relaxing and in one cell of its face, in AlP, InP at 2.0 Å", "Sn ends, before relaxing and in one cell of its face, in Sn₂, Sn₂ at 2.9 Å", "AlInP₂'s indices are on its ordered cell's axes, and its (100) is the (110) face of its parent zincblende"], "other_endings": ["in the same DFT with AlInP₂ ending in InP, AlP at 2.0 Å, which ranks 0.02 J/m² behind: electron barrier 1.08 eV, hole barrier 1.10 eV, dipole −0.50 eV and work of separation 0.79 J/m², with a bare ionisation energy of 5.78 eV for AlInP₂ and Sn–P nearest across (its joined cell's furthest atom, of Sn, moved 0.39 Å; less sure, for a slab that may have changed form)", "another pair of endings ties with the first, in this ranking or in the potential's alone, so its values could have come first"], "bonding": "shortest distance across 2.64 Å (Sn–P, the film's atom first); contacts within 1.17 times their covalent radii and 0.7 Å of both atoms' shortest: Sn–P 4.4 per nm² at 2.64–2.74 Å, Sn–Al 4.4 per nm² at 2.81–2.87 Å", "structure": {"cell_A": [[0.0, 5.688, 0.0], [-15.998, 0.0, 0.0], [0.0, 0.0, 43.2]], "symbols": "In P Al P In P Al P In P Al P In P Al P In P Al P In P Al P In P Al P In P Al P In P Al P In P Al P In P Al P In P Al P In P Al P In P Al P In P Al P In P Al P In P Al P In P Al P In P Al P In P Al P Sn Sn Sn Sn Sn Sn Sn Sn Sn Sn Sn Sn Sn Sn Sn Sn Sn Sn Sn Sn Sn Sn Sn Sn Sn Sn Sn Sn Sn Sn Sn Sn Sn Sn Sn Sn Sn Sn Sn Sn", "substrate_atoms": 80, "positions_from_the_learned_potential_A": [[-12.0, 5.27, 7.36], [-10.0, 3.94, 6.78], [-10.0, 2.82, 8.87], [-12.0, 1.53, 8.92], [-12.0, 5.67, 10.96], [-10.0, 4.11, 10.91], [-10.0, 2.84, 12.93], [-12.0, 1.55, 12.93], [-12.0, 0.0, 14.93], [-10.0, 4.14, 14.93], [-10.0, 2.84, 16.93], [-12.0, 1.55, 16.93], [-12.0, 0.0, 18.93], [-10.0, 4.14, 18.93], [-9.98, 2.84, 20.91], [-11.99, 1.56, 20.92], [-12.02, 5.67, 22.89], [-10.0, 4.18, 22.87], [-10.11, 2.89, 24.82], [-12.07, 1.53, 24.87], [-8.01, 5.27, 7.36], [-6.0, 3.94, 6.78], [-6.0, 2.82, 8.87], [-8.0, 1.53, 8.92], [-8.0, 5.67, 10.96], [-6.0, 4.11, 10.91], [-6.0, 2.84, 12.93], [-8.0, 1.55, 12.93], [-8.0, 0.0, 14.93], [-6.0, 4.14, 14.93], [-6.0, 2.84, 16.93], [-8.0, 1.55, 16.93], [-8.0, 0.0, 18.93], [-6.0, 4.14, 18.93], [-6.0, 2.86, 20.95], [-7.98, 1.54, 20.96], [-7.99, 0.03, 23.03], [-6.01, 4.12, 23.0], [-5.94, 2.82, 25.03], [-8.09, 1.63, 25.01], [-4.01, 5.27, 7.36], [-2.0, 3.94, 6.78], [-2.0, 2.82, 8.87], [-4.0, 1.53, 8.92], [-4.0, 5.67, 10.96], [-2.0, 4.11, 10.91], [-2.0, 2.84, 12.93], [-4.0, 1.55, 12.93], [-4.0, 0.0, 14.93], [-2.0, 4.14, 14.93], [-2.0, 2.84, 16.93], [-4.0, 1.55, 16.93], [-4.0, 0.0, 18.93], [-2.0, 4.14, 18.93], [-2.02, 2.81, 20.88], [-4.02, 1.53, 20.96], [-3.99, 5.66, 22.98], [-1.99, 4.14, 22.84], [-1.93, 2.85, 24.79], [-3.89, 1.51, 24.98], [-0.01, 5.27, 7.36], [-14.0, 3.94, 6.78], [-14.0, 2.82, 8.87], [-0.0, 1.53, 8.92], [-16.0, 5.67, 10.96], [-14.0, 4.11, 10.91], [-14.0, 2.84, 12.93], [0.0, 1.55, 12.93], [0.0, 0.0, 14.93], [-14.0, 4.14, 14.93], [-14.0, 2.84, 16.93], [0.0, 1.55, 16.93], [0.0, 0.0, 18.93], [-14.0, 4.14, 18.93], [-14.0, 2.82, 20.87], [-0.01, 1.55, 20.92], [-0.0, 5.66, 22.9], [-14.01, 4.14, 22.82], [-14.03, 2.85, 24.77], [-15.97, 1.51, 24.89], [-6.4, 1.04, 36.42], [-4.49, 3.89, 36.42], [-4.87, 3.89, 33.45], [-6.03, 1.04, 33.45], [-6.58, 1.05, 30.65], [-4.5, 3.88, 30.44], [-4.83, 3.96, 27.37], [-5.93, 1.04, 27.88], [-9.6, 1.04, 36.42], [-7.69, 3.89, 36.42], [-8.07, 3.89, 33.45], [-9.23, 1.04, 33.45], [-9.7, 1.05, 30.57], [-7.66, 3.9, 30.56], [-7.88, 3.88, 27.66], [-8.95, 0.98, 27.45], [-12.8, 1.04, 36.42], [-10.89, 3.89, 36.42], [-11.27, 3.89, 33.45], [-12.43, 1.04, 33.45], [-12.9, 1.04, 30.53], [-10.85, 3.88, 30.33], [-10.98, 3.89, 27.31], [-12.22, 0.94, 27.41], [-16.0, 1.04, 36.42], [-14.09, 3.89, 36.42], [-14.47, 3.89, 33.45], [-15.63, 1.04, 33.45], [-0.12, 1.05, 30.51], [-14.08, 3.88, 30.29], [-14.26, 3.95, 27.29], [-15.55, 0.97, 27.42], [-3.2, 1.04, 36.42], [-1.29, 3.89, 36.42], [-1.67, 3.89, 33.45], [-2.83, 1.04, 33.45], [-3.31, 1.05, 30.54], [-1.31, 3.88, 30.3], [-1.57, 3.99, 27.29], [-2.89, 1.03, 27.45]], "relaxed_positions_A": [[-12.0, 5.27, 7.36], [-10.0, 3.94, 6.78], [-10.0, 2.82, 8.87], [-12.0, 1.53, 8.92], [-12.0, 5.67, 10.96], [-10.0, 4.11, 10.91], [-10.0, 2.84, 12.93], [-12.0, 1.55, 12.93], [-12.0, 0.0, 14.93], [-10.0, 4.14, 14.93], [-10.0, 2.84, 16.93], [-12.0, 1.55, 16.93], [-12.0, 0.0, 18.93], [-10.0, 4.14, 18.93], [-9.97, 2.84, 20.92], [-11.98, 1.56, 20.92], [-12.02, 5.68, 22.89], [-9.99, 4.2, 22.88], [-10.12, 2.88, 24.82], [-12.06, 1.52, 24.88], [-8.01, 5.27, 7.36], [-6.0, 3.94, 6.78], [-6.0, 2.82, 8.87], [-8.0, 1.53, 8.92], [-8.0, 5.67, 10.96], [-6.0, 4.11, 10.91], [-6.0, 2.84, 12.93], [-8.0, 1.55, 12.93], [-8.0, 0.0, 14.93], [-6.0, 4.14, 14.93], [-6.0, 2.84, 16.93], [-8.0, 1.55, 16.93], [-8.0, 0.0, 18.93], [-6.0, 4.14, 18.93], [-6.01, 2.86, 20.96], [-7.98, 1.53, 20.97], [-7.99, 0.04, 23.06], [-6.0, 4.12, 23.01], [-5.9, 2.79, 25.0], [-8.07, 1.65, 25.06], [-4.01, 5.27, 7.36], [-2.0, 3.94, 6.78], [-2.0, 2.82, 8.87], [-4.0, 1.53, 8.92], [-4.0, 5.67, 10.96], [-2.0, 4.11, 10.91], [-2.0, 2.84, 12.93], [-4.0, 1.55, 12.93], [-4.0, 0.0, 14.93], [-2.0, 4.14, 14.93], [-2.0, 2.84, 16.93], [-4.0, 1.55, 16.93], [-4.0, 0.0, 18.93], [-2.0, 4.14, 18.93], [-2.02, 2.81, 20.89], [-4.02, 1.53, 20.96], [-3.99, 5.65, 22.98], [-1.98, 4.14, 22.85], [-1.92, 2.81, 24.77], [-3.87, 1.49, 25.0], [-0.01, 5.27, 7.36], [-14.0, 3.94, 6.78], [-14.0, 2.82, 8.87], [-0.0, 1.53, 8.92], [-16.0, 5.67, 10.96], [-14.0, 4.11, 10.91], [-14.0, 2.84, 12.93], [0.0, 1.55, 12.93], [0.0, 0.0, 14.93], [-14.0, 4.14, 14.93], [-14.0, 2.84, 16.93], [0.0, 1.55, 16.93], [0.0, 0.0, 18.93], [-14.0, 4.14, 18.93], [-14.0, 2.82, 20.88], [-0.0, 1.55, 20.92], [0.0, 5.67, 22.9], [-14.0, 4.15, 22.83], [-14.02, 2.83, 24.75], [-15.96, 1.49, 24.9], [-6.45, 1.05, 36.47], [-4.54, 3.89, 36.47], [-4.92, 3.89, 33.51], [-6.08, 1.04, 33.5], [-6.55, 1.05, 30.67], [-4.54, 3.86, 30.41], [-4.87, 3.95, 27.4], [-5.93, 1.03, 27.9], [-9.65, 1.05, 36.47], [-7.74, 3.89, 36.47], [-8.12, 3.89, 33.51], [-9.28, 1.04, 33.5], [-9.67, 1.06, 30.58], [-7.68, 3.9, 30.61], [-7.93, 3.9, 27.76], [-8.98, 1.0, 27.52], [-12.85, 1.05, 36.47], [-10.94, 3.89, 36.47], [-11.32, 3.89, 33.51], [-12.48, 1.04, 33.5], [-12.86, 1.04, 30.54], [-10.85, 3.91, 30.32], [-11.03, 3.89, 27.34], [-12.21, 0.96, 27.45], [-16.05, 1.05, 36.47], [-14.14, 3.89, 36.47], [-14.52, 3.89, 33.51], [-15.68, 1.04, 33.5], [-0.09, 1.02, 30.52], [-14.08, 3.89, 30.3], [-14.3, 3.9, 27.33], [-15.53, 0.96, 27.47], [-3.25, 1.05, 36.47], [-1.34, 3.89, 36.47], [-1.72, 3.89, 33.51], [-2.88, 1.04, 33.5], [-3.28, 1.01, 30.54], [-1.33, 3.86, 30.3], [-1.62, 3.95, 27.32], [-2.83, 1.02, 27.49]], "largest_force_eV_per_A": 0.029}, "notes_on_the_results": {"warnings": ["In the joined cell, through much of the slab of Sn, some distances between neighbours have changed by about 0.3 Å beyond any strain, so it may no longer have the structure that is named."]}, "run_times": ["structure search with the learned potential PET-MAD and D3 (120 atoms): 199 s on 16 vCPUs (Intel Xeon).", "r²SCAN+rVV10 potentials and edges of a bulk crystal in our DFT code (4 atoms): 5 s on 16 vCPUs (AMD EPYC).", "HSE06 band edges of a bulk crystal in our DFT code (4 atoms): 7 s on 16 vCPUs (AMD EPYC).", "r²SCAN+rVV10 relaxation of a slab in our DFT code, 5 runs (40 to 120 atoms): 33 to 288 s each on 16 vCPUs (AMD EPYC, Intel Xeon).", "r²SCAN+rVV10 single point of a slab in our DFT code, 5 runs (40 to 120 atoms): 43 to 316 s each on 16 vCPUs (AMD EPYC)."]}